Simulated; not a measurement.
{"formula": "AgSiF6", "space_group": "P-1", "property": "Bader charges", "method": {"name": "r²SCAN, with Bader's analysis of the density", "program": "our DFT code", "known_error": "In our tests on over 100 crystals, our DFT code's and VASP's mean charges of an element differed by 0.01 e in the median, and by about 0.3 e at most, in perchlorates, where our DFT code's match a calculation with all the electrons."}, "notes": ["Sites are numbered by element in the order of the structure's list, and are given only where an element's atoms differ by 0.05 e or more.", "A Bader charge is not an oxidation state: in a salt it's usually smaller, and in an alloy it also counts how the atoms share the space.", "Our own script averages the atoms' charges, and gives any maximum of the density on a bond between two like atoms of a non-metal or metalloid to those atoms.", "The remaining notes are on the crystal's structure and ground state.", "r²SCAN can choose the wrong magnetic order, or give one to a crystal that really has none."], "caution": "The crystal's structure or ground state is in some doubt; see the notes after the results.", "values": {"mean_charges_e": {"Ag": 1.38, "Si": 3.41, "F": -0.8}, "charges_of_unlike_sites_e": {"F1": -0.84, "F2": -0.78, "F3": -0.78}, "mean_basin_volumes_Å3": {"Ag": 15.2, "Si": 2.3, "F": 13.2}}, "structure": {"cell": {"a": 4.832, "b": 4.94, "c": 5.177, "alpha": 114.98, "beta": 90.67, "gamma": 117.09}, "sites": [["Ag", "1a", 0, 0, 0], ["Si", "1f", 0.5, 0, 0.5], ["F", "2i", 0.1666, 0.6238, 0.3022], ["F", "2i", 0.2906, 0.1523, 0.7279], ["F", "2i", 0.4299, 0.1549, 0.2808]], "relaxed_in": "r²SCAN", "starting_structure": "a guess, made by putting other elements into another crystal's structure, and relaxing or resizing it with learned potentials"}, "ground_state": {"method": "r²SCAN", "program": "our DFT code", "energy_above_hull_meV_per_atom": 4, "magnetic_order": "ferromagnetic", "kind_of_order_is_decided_in_this_method": false}, "notes_on_the_results": {"notes": ["The remaining notes are on the crystal's structure and ground state.", "The magnetic order is undecided, since the lowest states are too close to rank with confidence.", "The gap depends on the order: in r²SCAN and on the same k-points, another state, with opposed spins and no net moment, has a gap that is 0.10 eV wider.", "Without a U, the gap in r²SCAN of a compound with moments on an open d shell can be several times too narrow."]}, "run_times": {"this_property": ["Our DFT code, r²SCAN single point with Bader charges (8 atoms, 448 k-points, spin-polarised): 29 s on 16 vCPUs (AMD EPYC)."]}}